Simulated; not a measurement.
{"formula": "Fr2HgF6", "space_group": "Fm-3m", "property": "orbital make-up of the electronic states", "method": {"name": "r²SCAN, with Löwdin's projections of the states", "program": "our DFT code", "known_error": "In our tests on 61 crystals, our DFT code and VASP agreed within 0.05 eV on a centre and 1 point on a share nine times in ten, but another choice of orbitals often changes a share by 10 to 60% of itself, and typically moves a centre by 0.1 eV, or by 0.3 for an early metal's d and 0.7 for a metal's p."}, "notes": ["Our DFT code projects the states on free atoms' orbitals, made orthogonal by Löwdin's method, and our own script averages over energy, so counts and shares are approximate.", "A shell's centre is the mean energy of the middle 80% of its filled states, over all its element's atoms, and its marks are the means around their 10% and 90% points. Its count includes its share of the bonds, so a formally empty shell has one too.", "What a shell has below the lowest energy that is counted, as in the 2s bands of N, O and F, is left out, so its count can be short.", "Energies are from the valence-band top, and states are counted down to −12 eV, or −17 for Hg 5d. A shell may have gaps between its marks, so its centre is a mean and needn't be a level. Weight in a distant band can pull a mark far out, and the centre too.", "The shares of the highest filled and the lowest empty state are means over any states that are degenerate with them. Those within 0.3 eV can differ, since a flatter band nearby can outweigh that state.", "The rest of the states lies in shells that aren't named, such as most elements' outer s, or in no orbital, as between the atoms. Most metals' empty p shells aren't projected on, so their neighbours' counts and shares take in part of that weight.", "These states are calculated without spin–orbit coupling, which would split Hg 5d.", "The remaining notes are on the crystal's structure and ground state.", "Nearly all the compounds of Fr from which the hull is built are copies of like elements' compounds, so a missing competing phase is likelier than usual.", "The gap of a halide in r²SCAN is typically 25 to 35% too narrow, by our tests.", "r²SCAN can choose the wrong magnetic order, or give one to a crystal that really has none."], "structure": {"cell": {"a": 9.336}, "sites": [["Fr", "8c", 0.25, 0.25, 0.25], ["Hg", "4a", 0, 0, 0], ["F", "24e", 0.2226, 0, 0]], "relaxed_in": "r²SCAN", "starting_structure": "a guess, made by putting other elements into another crystal's structure, with its cell estimated from like compounds, by learned potentials and a fit to DFT's volumes"}, "values": {"filled_shells": {"Hg 5d": {"electrons_per_atom": 9.3, "centre_eV": -5.6, "lower_mark_eV": -6.7, "upper_mark_eV": -1.7}, "F 2p": {"electrons_per_atom": 5.6, "centre_eV": -1.74, "lower_mark_eV": -4.3, "upper_mark_eV": -0.9}}, "shares_within_0.3_eV_of_the_valence_band_top_percent": {"F 2p": 71, "Hg 5d": 28, "the rest": 1}, "shares_within_0.3_eV_of_the_conduction_band_bottom_percent": {"F 2p": 71, "Hg 5d": 28, "the rest": 1}, "shares_of_the_highest_filled_state_percent": {"F 2p": 71, "Hg 5d": 28, "the rest": 1}, "shares_of_the_lowest_empty_state_percent": {"F 2p": 70, "Hg 5d": 28, "the rest": 2}}, "ground_state": {"method": "r²SCAN", "program": "our DFT code", "energy_above_hull_meV_per_atom": 0, "magnetic_order": "antiferromagnetic"}, "run_times": {"this_property": ["Our DFT code, r²SCAN single point with density of states (18 atoms, 48 k-points, 486-point k-mesh for the density of states, spin-polarised): 44 s on 16 vCPUs (Intel Xeon)."]}}